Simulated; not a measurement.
{"formula": "BeAs2", "space_group": "P2_1/c", "property": "effective masses", "method": {"name": "r²SCAN without spin–orbit coupling or phonons, as the bare bands' conductivity masses, averaged over each edge's carriers at 300 K", "program": "The DFT code and BoltzTraP2 26.3.1", "known_error": "In our tests against HSE06 with spin–orbit coupling, r²SCAN's mean masses were 8% off for the electrons of 12 semiconductors and 13% off for the holes of nine, which were mostly too light."}, "notes": ["A carrier's mass is the harmonic mean over directions.", "The distance to the next band is the least at one k-point, among the states within 0.1 eV of the edge.", "Coordinates of k are in the reciprocal axes of the conventional cell."], "caution": "Some of these results are doubtful; see the notes after them.", "values": {"electron_mass_mₑ": 0.45, "electron_masses_by_direction_mₑ": {"at 6° from c": 0.2, "at 6° from the normal to the bc plane": 0.99, "along b": 1.8}, "electron_density_of_states_mass_mₑ": 1.5, "effective_density_of_conduction_states_at_300_K_per_cm3": 4.6e+19, "conduction_bottom_at": "zone-boundary point k = (0.5, 0.5, 0)", "distance_to_the_next_conduction_band_eV": 0.0, "hole_mass_mₑ": 0.36, "hole_masses_by_direction_mₑ": {"along c": 0.16, "normal to the bc plane": 0.54, "along b": 2.6}, "hole_density_of_states_mass_mₑ": 0.91, "effective_density_of_valence_states_at_300_K_per_cm3": 2.2e+19, "valence_top_at": "near k = (0, 0.4, 0)", "distance_to_the_next_valence_band_eV": 0.0}, "structure": {"cell": {"a": 8.656, "b": 7.284, "c": 7.528, "beta": 102.58}, "sites": [["Be", "4e", 0.0925, 0.2488, 0.3983], ["Be", "4e", 0.3852, 0.5955, 0.7214], ["As", "4e", 0.0465, 0.7472, 0.3865], ["As", "4e", 0.241, 0.5046, 0.4462], ["As", "4e", 0.2394, 0.5073, 0.9234], ["As", "4e", 0.3983, 0.5861, 0.224]], "relaxed_in": "r²SCAN", "starting_structure": "a guess, made by putting other elements into another crystal's structure, and relaxing or resizing it with learned potentials"}, "ground_state": {"method": "r²SCAN", "program": "dft", "energy_above_hull_meV_per_atom": 0, "magnetic_order": "none"}, "notes_on_the_results": {"notes": ["Two bands meet at the conduction bottom.", "HSE06 puts the conduction bottom at Γ, so the electrons' masses may differ from these.", "The remaining notes are on the crystal's structure and ground state.", "At its size, the gap in r²SCAN is typically 20 to 40% too narrow, by our tests, and can be under half the real one."]}, "run_times": {"this_property": ["r²SCAN single point with band energies, 6 runs (24 atoms, 24 k-points): from 12 s (bands at 39 k-points) to 36 s (bands at 320 k-points) on 16 vCPUs (AMD EPYC), summing to 2.8 min.", "r²SCAN single point with band energies (24 atoms, 24 k-points, bands at 1 k-point): 14 s on 4 vCPUs (AMD EPYC).", "BoltzTraP2, band interpolation and Boltzmann transport (24 atoms, 5 bands, 748 irreducible k-points): 21 s on 4 vCPUs (Intel Xeon).", "Together these used 47 vCPU-minutes."]}}